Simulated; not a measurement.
{"film": "amorphous InGaZnO₄", "defect": "one added F", "series": "Added F atoms in amorphous InGaZnO₄, from site to site", "method": "Plane-wave PAW DFT in our DFT code, at the one k-point (¼, ¼, ¼) and at the film's own fixed lattice. r²SCAN found the structures, with the middle of a smooth cutoff at 330 eV in the searches and then at 540 eV. HSE06, DD-PBE0 and HISS are single points at those structures, at 510 eV. DD-PBE0 has 1/ε∞ = 0.276 of exact exchange, by the film's calculated ε∞, and HISS is a double range-separated hybrid. An even number of electrons was relaxed without spin, and then tested for a lower magnetic state in r²SCAN, but not in the hybrids. \"HSE06, relaxed\" is no single point, but has each structure converged again in HSE06. At each charge DFT relaxed starting structures about the site. Where a first round of those gave a form of the wanted sort, with an even number of electrons, a learned potential proposed more. The lowest form of that sort was taken, which needn't be the lowest in the cell. Where hops were searched, it then settled, step by step, into any lower minimum that it reaches with its charge kept, either over less than 0.2 eV or, if that minimum is no hop away, by a way no higher than its lowest hop. The film wasn't annealed about it. Only the ion F⁻ was searched, between the film's atoms or in the place of an O that it pushes out. The first starts lay within about 3.5 Å of the chosen O, and were followed wherever they relaxed to. A hop moves the defect by over 1.5 Å, or changes which anions are bonded to each other. It keeps its charge all the way, and in r²SCAN has a barrier back of at least 0.15 eV. Ways on which the charge leaves for a band weren't aimed at, and don't count. A move of under 2.5 Å counts only if the ion both loses a metal and gains one. Changing places with an O was hardly searched. A hop may only cross the void that it's in, and leaving that can take several times as much, so the lowest doesn't show how mobile it is. A hop's barrier is r²SCAN's highest saddle over the start, with no zero-point energy or correction for images. Where it has several, those within 0.1 eV of that one were tested too, and some lower ones, as where its prefactor is large. Its rate adds the waiting time over any of them that lengthens the wait by a quarter or more in some method. An untested one may still be the slowest. A rate is along that one way, and counts no time in any minimum but the start. A hop's end may fall further. A single hop may be undone, so these aren't the activation energies of diffusion. Climbing-image nudged elastic bands (NEBs) ran towards the likeliest neighbouring minima. A saddle was sought at each hump, and any that converged was relaxed down both sides, until saddles, or NEBs with no hump, joined the two ends, or a few rounds had run. The lowest hops found are given, with each sort of end in turn. Rates are from harmonic transition-state theory with quantum modes and no thermal expansion, times Skodje and Truhlar's tunnelling factor for a parabolic barrier. A prefactor is one saddle's rate divided by exp(−barrier/kT), so it includes the zero-point energy, which the barrier leaves out. Every method's rate has r²SCAN's prefactor, in which any other mode within 15 cm⁻¹ of zero counts as 15. The modes are the whole cell's, at the lower cutoff. Structures and charges are r²SCAN's. A way that was still unjoined after a few rounds of NEBs was dropped, unless those put it under every joined hop, in which case more were run. In, Ga and Zn count as bonded to O, F or N within 2.65, 2.35 and 2.5 Å, and to Cl within 0.35 more. Two anions are bonded within 2.1 Å, or 2.3 with Cl. A metal's count of O leaves out an added O₂. Its bond to O is broken or made if it passes that length by 0.15 Å on both sides.", "film's_making": "The film is modelled by 8 cubic, periodic and stoichiometric cells of 168 atoms, with no surface and no hydrogen of their own. A learned potential cooled each from a melt, at 10 K/ps from 1,900 to 700 K, at no pressure. r²SCAN relaxed the cells to zero pressure, though a cube keeps a shear stress of about 1 GPa, and aged them: it put a vacancy (neutral, and +2) or a proton at each O, or a hydride beside each metal atom, relaxed, undid that and relaxed again, and kept any form that was over 0.04 eV lower with no O–O or metal–metal bond. A wider search can still find lower ones. A sputtered or ALD film isn't made so, and its structure may differ.", "known_errors": "At 14 sites of seven such defects in two compositions, r²SCAN's search was repeated with about twice the starts and paths. Two, of F and Cl in an O's place, found lower starts and hadn't ended. Of the others' 14 lowest barriers, eight stayed within 0.05 eV, and six fell, by 3 to 23%, so a lower hop is often missed. Converged again in cells four times as large, in r²SCAN at the lower cutoff, 13 barriers moved by 0.06 eV (root mean square; 4% of their mean), and one of them by about 20%. Another, which moves 26 atoms, didn't converge there. At the same structures, 94 r²SCAN barriers, none of them O₂'s, differed in VASP by 0.05 eV (root mean square; 4% of their mean), and the oxide ion's by 9%. Against the RPA at the same structures, 131 barriers of F, Cl, N₂ and the oxide ion differed by 8% in r²SCAN, 4% in HSE06, 5% in DD-PBE0 and 14% in HISS (root mean squares, over their mean of 1.3 eV). These defects' prefactors weren't tested, and nor was the harmonic approximation.", "lab_check": "We know of no measured barrier or rate that is surely this defect's, so these values are unchecked.", "cell": {"atoms": "In24 Ga24 Zn24 O96", "side_Å": 12.93, "film's_density_g/cm³": 5.84}, "site": "cell 2, site 164, an O that was chosen at random, apart from its cell's others", "charges": [{"charge": "−1", "start": {"it_is": "a fluoride ion", "its_anions": [{"atom": "F", "its_metals_(and_how_many_O_each_has)": "Zn at 2.16 Å (3 O), In at 2.24 Å (5 O)", "Bader_charge_e": -0.82}]}, "search": "21 relaxations at neighbouring places, 32 NEBs and 18 saddles, some of which may be the same", "hops": [{"hop": "F moves to another place", "found_by": "the search from cell 2, site 83, which reached this same start", "its_move_Å": 3.35, "its_metals": {"kept": "none", "lost": "InZn", "gained": "In2Zn"}, "saddles_on_the_way": 2, "film's_change": {"furthest_move": "F by 3.35 Å", "move_over_0.5_Å": "1 F, 3 O, 3 Zn and 1 In", "bonds_broken": "1 In–O, 2 Ga–O and 2 Zn–O", "bonds_made": "3 Ga–O and 4 Zn–O"}, "saddle": {"its_unstable_mode_moves_most": "F", "its_anions": [{"atom": "F", "its_metals_(and_how_many_O_each_has)": "Zn at 1.92 Å (4 O), Zn at 2.09 Å (4 O), In at 2.12 Å (5 O)", "Bader_charge_e": -0.78}], "atoms_within_3.5_Å_of_the_moving_F_xyz": "F 0.00 0.00 0.00; Zn 0.50 0.34 -1.83; Zn -1.39 0.63 1.43; In 1.35 -1.44 0.76; O -0.04 -0.72 2.42; O 2.31 -0.28 -0.98; O -2.50 -0.66 0.27; O -1.45 0.77 -2.17; O -0.67 2.33 1.87; Ga -2.95 0.52 -1.05; O -0.02 -3.15 1.00; O -0.23 3.15 -1.21; In -2.07 -2.70 -0.09; O 0.71 -1.13 -3.17", "imaginary_wavenumber_cm⁻¹": 65}, "end": {"it_is": "a fluoride ion", "its_anions": [{"atom": "F", "its_metals_(and_how_many_O_each_has)": "Zn at 2.02 Å (4 O), In at 2.11 Å (5 O), In at 2.25 Å (5 O)", "Bader_charge_e": -0.8}]}, "end_over_the_start_eV": {"r²SCAN": 1.21, "HSE06": 1.33, "DD-PBE0": 1.35, "HISS": 1.47, "HSE06, relaxed": 1.34}, "barrier_eV": {"r²SCAN": 1.51, "HSE06": 1.57, "DD-PBE0": 1.59, "HISS": 1.72, "HSE06, relaxed": 1.58}, "barrier's_range_across_methods": {"eV": 0.21, "percent_of_their_mean": 13}, "zero-point_change_eV": -0.01, "other_saddles_that_slow_it": [{"over_r²SCAN's_highest_eV": {"r²SCAN": -0.04, "HSE06": -0.02, "DD-PBE0": 0.0, "HISS": 0.04}, "imaginary_wavenumber_cm⁻¹": 60, "zero-point_change_eV": -0.03, "prefactor_THz": {"100 °C": 3.5, "250 °C": 3.0, "400 °C": 2.8}}], "rates": {"100 °C": {"prefactor_THz": 0.45, "log10_of_the_rate_per_second": {"r²SCAN": -8.8, "HSE06": -9.6, "DD-PBE0": -9.8, "HISS": -11.7, "HSE06, relaxed": -9.7}, "range_in_decades": 2.9}, "250 °C": {"prefactor_THz": 0.41, "log10_of_the_rate_per_second": {"r²SCAN": -3.0, "HSE06": -3.6, "DD-PBE0": -3.7, "HISS": -5.1, "HSE06, relaxed": -3.7}, "range_in_decades": 2.1}, "400 °C": {"prefactor_THz": 0.4, "log10_of_the_rate_per_second": {"r²SCAN": 0.3, "HSE06": -0.2, "DD-PBE0": -0.3, "HISS": -1.4, "HSE06, relaxed": -0.3}, "range_in_decades": 1.6}}, "notes": ["Its rates count the other saddle given too, while the barrier and the prefactor beside them are those of r²SCAN's highest alone. A height over it is from single points at both saddles, as the search left them, with spin tested only at a narrow gap. Relaxed HSE06 takes HSE06's."]}, {"hop": "F moves to another place", "its_move_Å": 5.23, "its_metals": {"kept": "none", "lost": "InZn", "gained": "InGaZn2"}, "saddles_on_the_way": 1, "film's_change": {"furthest_move": "F by 5.23 Å", "move_over_0.5_Å": "1 F, 1 O, 1 Zn and 1 Ga", "bonds_broken": "1 Ga–O and 1 Zn–O", "bonds_made": "1 Ga–O and 3 Zn–O"}, "saddle": {"its_unstable_mode_moves_most": "F", "its_anions": [{"atom": "F", "its_metals_(and_how_many_O_each_has)": "Zn at 1.87 Å (3 O), In at 2.16 Å (6 O)", "Bader_charge_e": -0.79}], "atoms_within_3.5_Å_of_the_moving_F_xyz": "F 0.00 0.00 0.00; Zn 1.14 1.43 0.38; In -1.68 -1.12 -0.78; O -1.21 -1.84 1.10; O -0.79 -0.02 -2.58; O 1.56 1.55 -1.67; Ga -1.89 -0.45 2.25; Zn 0.50 -2.65 1.27; O 2.49 1.16 1.70; O -1.43 1.33 2.58; O 0.53 3.20 0.19; O -3.17 -0.15 0.83; O 1.61 -1.63 2.42; Ga 0.68 0.94 -3.26", "imaginary_wavenumber_cm⁻¹": 93}, "end": {"it_is": "a fluoride ion", "its_anions": [{"atom": "F", "its_metals_(and_how_many_O_each_has)": "Ga at 2.08 Å (4 O), Zn at 2.23 Å (4 O), Zn at 2.30 Å (4 O), In at 2.60 Å (5 O)", "Bader_charge_e": -0.81}]}, "end_over_the_start_eV": {"r²SCAN": 0.1, "HSE06": 0.1, "DD-PBE0": 0.1, "HISS": 0.11, "HSE06, relaxed": 0.1}, "barrier_eV": {"r²SCAN": 1.54, "HSE06": 1.43, "DD-PBE0": 1.39, "HISS": 1.26, "HSE06, relaxed": 1.44}, "barrier's_range_across_methods": {"eV": 0.28, "percent_of_their_mean": 20}, "zero-point_change_eV": 0.06, "rates": {"100 °C": {"prefactor_THz": 0.3, "log10_of_the_rate_per_second": {"r²SCAN": -9.3, "HSE06": -7.8, "DD-PBE0": -7.3, "HISS": -5.6, "HSE06, relaxed": -8.0}, "range_in_decades": 3.8}, "250 °C": {"prefactor_THz": 0.44, "log10_of_the_rate_per_second": {"r²SCAN": -3.2, "HSE06": -2.1, "DD-PBE0": -1.8, "HISS": -0.5, "HSE06, relaxed": -2.2}, "range_in_decades": 2.7}, "400 °C": {"prefactor_THz": 0.52, "log10_of_the_rate_per_second": {"r²SCAN": 0.2, "HSE06": 1.0, "DD-PBE0": 1.3, "HISS": 2.3, "HSE06, relaxed": 0.9}, "range_in_decades": 2.1}}}, {"hop": "F moves to another place", "its_move_Å": 2.73, "its_metals": {"kept": "In", "lost": "Zn", "gained": "Ga"}, "saddles_on_the_way": 1, "film's_change": {"furthest_move": "F by 2.73 Å", "move_over_0.5_Å": "1 F, 2 O and 1 Zn", "bonds_broken": "1 Ga–O and 2 Zn–O", "bonds_made": "1 In–O, 1 Ga–O and 3 Zn–O"}, "saddle": {"its_unstable_mode_moves_most": "F", "its_anions": [{"atom": "F", "its_metals_(and_how_many_O_each_has)": "Ga at 2.23 Å (4 O), In at 2.24 Å (5 O), Zn at 2.49 Å (5 O)", "Bader_charge_e": -0.82}], "atoms_within_3.5_Å_of_the_moving_F_xyz": "F 0.00 0.00 0.00; Ga -0.37 -0.03 -2.20; In 0.84 1.48 1.46; Zn 0.99 -2.13 -0.83; O -0.89 -1.75 -1.54; O 1.46 -0.50 -2.05; Zn -0.60 -1.58 1.95; O 1.07 2.36 -0.49; Ga 2.30 0.94 -1.09; O -2.41 -0.98 0.84; O -0.21 0.07 2.75; O 2.65 0.71 0.74; O 0.15 -2.99 0.73; O -0.53 1.67 -2.75; O -0.82 2.66 1.77; Ga -2.42 -2.24 -0.51; O -2.71 1.90 -0.75; Ga -3.41 0.58 0.24", "imaginary_wavenumber_cm⁻¹": 105}, "end": {"it_is": "a fluoride ion", "its_anions": [{"atom": "F", "its_metals_(and_how_many_O_each_has)": "Ga at 1.95 Å (4 O), In at 2.28 Å (5 O)", "Bader_charge_e": -0.81}]}, "end_over_the_start_eV": {"r²SCAN": 1.4, "HSE06": 1.43, "DD-PBE0": 1.44, "HISS": 1.54, "HSE06, relaxed": 1.43}, "barrier_eV": {"r²SCAN": 1.56, "HSE06": 1.64, "DD-PBE0": 1.66, "HISS": 1.78, "HSE06, relaxed": 1.64}, "barrier's_range_across_methods": {"eV": 0.22, "percent_of_their_mean": 13}, "zero-point_change_eV": -0.03, "rates": {"100 °C": {"prefactor_THz": 8.5, "log10_of_the_rate_per_second": {"r²SCAN": -8.1, "HSE06": -9.3, "DD-PBE0": -9.4, "HISS": -11.1, "HSE06, relaxed": -9.3}, "range_in_decades": 2.9}, "250 °C": {"prefactor_THz": 8.0, "log10_of_the_rate_per_second": {"r²SCAN": -2.1, "HSE06": -2.9, "DD-PBE0": -3.0, "HISS": -4.2, "HSE06, relaxed": -2.9}, "range_in_decades": 2.1}, "400 °C": {"prefactor_THz": 7.8, "log10_of_the_rate_per_second": {"r²SCAN": 1.2, "HSE06": 0.6, "DD-PBE0": 0.5, "HISS": -0.4, "HSE06, relaxed": 0.6}, "range_in_decades": 1.6}}}], "barriers_of_the_other_hops_that_were_found,_in_r²SCAN_at_the_lower_cutoff_eV": [1.58, 2.24, 2.27, 2.57]}], "note_on_the_runs": "A run of rough relaxations has up to four, with the time of all and the steps of the longest.", "run_times": ["rough r²SCAN relaxations of a search, in our DFT code, 12 runs (169 atoms): 151 to 2,660 s each on 4 vCPUs (AMD EPYC, Intel Xeon).", "rough r²SCAN bands, with their saddles and descents, in our DFT code, 67 runs (169 atoms): 191 to 6,868 s each on 4 vCPUs (AMD EPYC, Intel Xeon).", "r²SCAN saddle search and single point, in our DFT code, 4 runs (169 atoms): 194 to 730 s each on 8 vCPUs (AMD EPYC, Intel Xeon).", "single points in HSE06, DD-PBE0, HISS, with the search for lower states, in our DFT code, 8 runs (169 atoms): 40 to 70 s each on one H100.", "HSE06 saddle search and single point, in our DFT code, 4 runs (169 atoms): 29 to 42 s each on one H100.", "r²SCAN relaxation and single point, in our DFT code, 4 runs (169 atoms): 205 to 347 s each on 8 vCPUs (AMD EPYC, Intel Xeon).", "HSE06 relaxation and single point, in our DFT code, 4 runs (169 atoms): 23 to 27 s each on one H100.", "the whole cell's rough r²SCAN force constants, by finite differences, in our DFT code, 7 runs (169 atoms): 205 to 271 s each on one H100.", "single points in r²SCAN, HSE06, DD-PBE0, HISS, with the search for lower states, in our DFT code, 2 runs (169 atoms): 42 to 48 s each on one H100."]}